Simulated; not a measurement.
{"material": "Pnma CaZrO₃(010) on P4/nmm BiOI(001)", "family": "junctions of semiconductors and insulators", "design": {"substrate": "BiOI", "film": "CaZrO3", "fit": 1}, "method": "One abrupt interface between two stoichiometric slabs in vacuum, at 0 K, with the film strained to the substrate. Indices are on the axes of each space group's standard setting. Each crystal was relaxed beforehand in r²SCAN+rVV10 in VASP. The learned potential PET-MAD ranked its faces and endings, and with D3 chose the arrangement, and but for magnetic metals and some other magnets set the film's thinning and inner displacements and each slab's far face, which DFT holds as they are. r²SCAN+rVV10 in our DFT code (PAW, 480 eV, dipole correction) relaxed up to 6 Å on each side of the interface, and the same atoms of each slab alone, for up to three pairs of endings. The values are those of the pair with the highest work of separation less the cost of its two cuts, which is the potential's less what the bare slabs gain in DFT. Band edges are those of the unstrained bulk crystals in HSE06, plus any spin–orbit shift, lined up by the atoms' potentials in each slab's middle, and followed to the interface along any field there. The spin–orbit shifts of BiOI are HSE06's own, on that build. They're how far the whole zone's edges move, against the mean potential, when the coupling is turned on. The spin–orbit shifts of CaZrO₃ are from r²SCAN in VASP.", "check_against_measurements": {"summary": "The valence offsets were compared with published measurements on 103 pairs, whatever face was measured, and the conduction offsets on 40, many of them derived from measured gaps. They were 0.91 and 0.93 eV off (root mean square). Half of the valence offsets were within 0.38 eV, but 19 missed by over 1 eV, and the worst by 3.9 eV. Sorted afterwards, those with a face that is said to be made neutral by a partly filled plane, or with a warning of a field, did no better than predicting no change, and those with a gap of over 6 eV were about 1.2 eV off. The work and the dipole are unchecked. About a fifth of the library was added after this comparison: most of its magnets, ordered alloys and semimetals, every crystal of over 24 atoms, and those with Pr, Nd or a noble gas.", "properties": {"valence offset": {"bar": "missed, with a mean error in a change of 0.92 eV, against a bar of 0.35 and 1.76 for predicting no change", "least_change_taken_as_resolved": "0.95 eV"}, "conduction offset": {"bar": "missed, with a mean error in a change of 0.70 eV, against a bar of 0.35 and 1.42 for predicting no change", "least_change_taken_as_resolved": "0.95 eV"}}}, "warnings": ["Nothing tests how far the two crystals would react in time, or whether this interface could be grown. Other faces, endings or oxygen contents can give very different values."], "caution": "Some of these results are doubtful; see the notes after them.", "substrate": {"formula": "BiOI", "space_group": "P4/nmm", "lattice_lengths_A": [3.995, 3.995, 9.234], "face": "(001)", "cells_in_the_ending": 1, "outer_planes_before_relaxing": "I, Bi at 1.8 Å", "on_the_relaxed_bare_face": "each element's outermost atom lies at a depth of 0.0 Å for I, 1.9 Å for Bi and 3.1 Å for O", "hse06_gap_eV": 1.89, "r2scan_rvv10_gap_without_spin_orbit_coupling_eV": 1.91, "spin_orbit_coupling_included": true, "bare_ionisation_energy_eV": 6.88, "bare_electron_affinity_eV": 4.99}, "film": {"formula": "CaZrO3", "space_group": "Pnma", "lattice_lengths_A": [5.766, 7.999, 5.572], "face": "(010)", "cells_in_the_ending": 1, "outer_planes_before_relaxing": "O₂, Zr₂ at 0.5 Å, O₂ at 0.9 Å, Ca₂O₂ at 2.5 Å", "on_the_relaxed_bare_face": "each element's outermost atom lies at a depth of 0.0 Å for O, 0.4 Å for Zr and 2.2 Å for Ca", "note": "The lattice lengths are the unstrained crystal's, and the bare levels the strained film's.", "hse06_gap_eV": 5.63, "r2scan_rvv10_gap_without_spin_orbit_coupling_eV": 4.57, "spin_orbit_coupling_included": true, "bare_ionisation_energy_eV": 7.01, "bare_electron_affinity_eV": 1.37}, "fit": "1 cell of CaZrO₃(010) on 2 of BiOI(001), with [100] along [110], in 31.9 Å² and 74 atoms; the film is strained by +1.4% and −2.0% in the plane and +0.3% along its normal", "values": {"valence_offset_eV": 0.55, "conduction_offset_eV": 4.29, "work_of_separation_J_per_m2": 0.38, "shortest_distance_across_A": 3.34, "interface_dipole_eV": 0.67, "alignment": "staggered (type II), with the lower conduction edge in BiOI and the higher valence edge in CaZrO₃"}, "standard_errors": {"work_of_separation_J_per_m2": 0.02, "valence_offset_eV": 0.25, "conduction_offset_eV": 0.25, "interface_dipole_eV": 0.35, "shortest_distance_across_A": 0.03}, "definitions": {"valence_offset_eV": "The film's valence edge less the substrate's.", "conduction_offset_eV": "The film's conduction edge less the substrate's.", "work_of_separation_J_per_m2": "The energy to part the interface into two relaxed slabs, with the film still strained.", "shortest_distance_across_A": "The shortest distance between an atom of the substrate and one of the film.", "interface_dipole_eV": "How far joining raises the film's levels against the substrate's, from where a common vacuum level puts them.", "standard_errors": "Rough allowances for tied endings, a field in a slab, charge in r²SCAN's bands or a semimetal's gap on the k-mesh. They aren't statistical, and leave out the method's own error."}, "search": ["the learned potential PET-MAD, with D3's dispersion, relaxed 32 placings of 2 pairs of endings, and has a work of separation of 0.63 J/m² for this one", "BiOI ends, before relaxing and in one cell of its face, in I, Bi at 1.8 Å", "CaZrO₃ ends, before relaxing and in one cell of its face, in O₂, Zr₂ at 0.5 Å, O₂ at 0.9 Å, Ca₂O₂ at 2.5 Å"], "other_endings": ["in the same DFT with CaZrO₃ ending in Ca₂O₂, O₂ at 1.5 Å, Zr₂ at 2.0 Å, O₂ at 2.5 Å, which ranks 0.05 J/m² behind: valence offset +1.04 eV, conduction offset +4.78 eV, dipole −0.02 eV and work of separation 0.33 J/m², with a bare ionisation energy of 5.81 eV for CaZrO₃ and Ca–I nearest across (its joined cell's furthest atom, of Ca, moved 0.32 Å)", "another pair of endings ties with the first, in this ranking or in the potential's alone, so its values could have come first"], "bonding": "shortest distance across 3.34 Å (Zr–I, the film's atom first); contacts within 1.17 times their covalent radii and 0.7 Å of both atoms' shortest: Zr–I 6.3 per nm² at 3.34 Å", "structure": {"cell_A": [[3.995, 3.995, 0.0], [-3.995, 3.995, 0.0], [0.0, 0.0, 50.4]], "symbols": "I Bi O O Bi I I Bi O O Bi I I Bi O O Bi I I Bi O O Bi I Ca Ca O O O O Zr Zr O O Ca Ca O O O O Zr Zr O O Ca Ca O O O O Zr Zr O O Ca Ca O O O O Zr Zr O O Ca Ca O O O O Zr Zr O O", "substrate_atoms": 24, "positions_from_the_learned_potential_A": [[-2.0, 4.0, 6.9], [-0.0, 1.99, 8.75], [-0.0, 7.99, 9.97], [-2.0, 5.99, 9.97], [-2.0, 3.99, 11.19], [-0.0, 2.0, 13.03], [-2.0, 3.99, 16.14], [-0.0, 2.0, 17.98], [-3.99, 3.99, 19.22], [-1.99, 5.99, 19.22], [-1.99, 4.0, 20.41], [-0.01, 2.02, 22.31], [2.0, 4.0, 6.9], [-0.0, 5.99, 8.75], [-0.0, 3.99, 9.97], [2.0, 5.99, 9.97], [2.0, 3.99, 11.19], [-0.0, 5.99, 13.03], [2.0, 3.99, 16.14], [-0.0, 5.99, 17.98], [0.0, 3.99, 19.22], [-1.99, 2.0, 19.22], [2.0, 4.0, 20.41], [0.03, 5.98, 22.31], [2.31, 4.05, 43.32], [-1.94, 4.3, 43.32], [0.13, 1.41, 43.5], [-0.59, 6.13, 43.5], [-2.03, 2.48, 41.94], [0.48, 3.96, 41.94], [-0.0, 5.95, 41.55], [-0.04, 1.99, 41.55], [-2.04, 5.44, 41.15], [3.45, 3.95, 41.15], [1.81, 3.76, 39.51], [-2.23, 3.81, 39.5], [-0.28, 2.56, 39.51], [0.56, 5.71, 39.51], [3.56, 3.97, 37.98], [-2.02, 5.56, 37.97], [-0.02, 1.97, 37.52], [-0.02, 5.97, 37.52], [0.39, 3.97, 37.06], [-2.02, 2.39, 37.07], [2.11, 4.21, 35.51], [-1.79, 4.12, 35.51], [0.23, 1.39, 35.51], [-0.61, 6.24, 35.51], [-2.02, 2.39, 33.96], [0.39, 3.97, 33.96], [-0.02, 5.97, 33.51], [-0.02, 1.97, 33.51], [-2.02, 5.55, 33.06], [3.56, 3.97, 33.05], [1.84, 3.74, 31.5], [-2.25, 3.82, 31.5], [-0.28, 2.56, 31.5], [0.56, 5.7, 31.5], [3.62, 3.98, 30.01], [-2.01, 5.61, 30.01], [-0.03, 1.96, 29.5], [-0.02, 5.95, 29.5], [0.44, 3.97, 29.07], [-2.02, 2.43, 29.07], [2.05, 4.17, 27.34], [-1.81, 4.04, 27.34], [0.23, 1.39, 27.51], [-0.6, 6.21, 27.51], [-2.09, 2.17, 25.95], [0.19, 3.9, 25.95], [-0.1, 6.02, 25.55], [0.03, 1.89, 25.55], [-2.06, 5.42, 25.27], [3.43, 3.93, 25.27]], "relaxed_positions_A": [[-2.0, 4.0, 6.9], [-0.0, 1.99, 8.75], [-0.0, 7.99, 9.97], [-2.0, 5.99, 9.97], [-2.0, 3.99, 11.19], [0.0, 2.0, 13.03], [-2.0, 3.99, 16.14], [0.0, 2.0, 17.98], [-3.99, 4.0, 19.2], [-2.0, 6.0, 19.2], [-1.99, 3.99, 20.42], [-0.0, 2.02, 22.24], [2.0, 4.0, 6.9], [-0.0, 5.99, 8.75], [-0.0, 3.99, 9.97], [2.0, 5.99, 9.97], [2.0, 3.99, 11.19], [0.0, 5.99, 13.03], [2.0, 3.99, 16.14], [0.0, 5.99, 17.98], [0.0, 4.0, 19.2], [-2.0, 2.0, 19.2], [1.99, 4.0, 20.42], [0.03, 5.99, 22.24], [2.28, 4.02, 43.32], [-1.97, 4.28, 43.31], [0.11, 1.38, 43.5], [-0.61, 6.1, 43.49], [-2.06, 2.45, 41.93], [0.46, 3.93, 41.93], [-0.03, 5.93, 41.54], [-0.06, 1.97, 41.54], [-2.06, 5.42, 41.14], [3.42, 3.93, 41.15], [1.79, 3.73, 39.5], [-2.26, 3.79, 39.49], [-0.3, 2.53, 39.5], [0.54, 5.69, 39.5], [3.54, 3.95, 37.97], [-2.04, 5.53, 37.96], [-0.05, 1.95, 37.51], [-0.05, 5.94, 37.51], [0.36, 3.94, 37.06], [-2.05, 2.36, 37.06], [2.09, 4.18, 35.5], [-1.82, 4.1, 35.5], [0.21, 1.36, 35.5], [-0.63, 6.21, 35.5], [-2.05, 2.36, 33.95], [0.36, 3.94, 33.96], [-0.05, 5.94, 33.5], [-0.05, 1.95, 33.5], [-2.04, 5.53, 33.05], [3.53, 3.95, 33.04], [1.81, 3.71, 31.49], [-2.27, 3.8, 31.49], [-0.3, 2.53, 31.49], [0.54, 5.67, 31.49], [3.59, 3.94, 29.99], [-2.04, 5.57, 29.99], [-0.05, 1.94, 29.51], [-0.05, 5.93, 29.51], [0.35, 3.94, 29.01], [-2.04, 2.34, 29.02], [2.01, 4.2, 27.36], [-1.79, 4.0, 27.37], [0.25, 1.35, 27.49], [-0.64, 6.23, 27.49], [-2.09, 2.17, 25.93], [0.18, 3.9, 25.93], [-0.13, 6.03, 25.57], [0.04, 1.86, 25.57], [-2.05, 5.44, 25.15], [3.45, 3.93, 25.15]], "largest_force_eV_per_A": 0.051}, "notes_on_the_results": {"warnings": ["The comparison with measurements had no search of the whole zone, and took every spin–orbit shift from r²SCAN, so it doesn't test how the edges of BiOI are found here."]}, "run_times": ["structure search with the learned potential PET-MAD and D3 (74 atoms): 229 s on 16 vCPUs (AMD EPYC).", "r²SCAN+rVV10 potentials and edges of a bulk crystal in our DFT code, 2 runs (6 to 20 atoms): 6 to 7 s each on 16 vCPUs (AMD EPYC).", "HSE06 band edges of a bulk crystal in our DFT code (6 atoms): 9 s on 16 vCPUs (Intel Xeon).", "HSE06 band edges of a bulk crystal in our DFT code (20 atoms): 22 s on 60 vCPUs (AMD EPYC).", "r²SCAN+rVV10 relaxation of a slab in our DFT code, 5 runs (24 to 74 atoms): 27 to 350 s each on 16 vCPUs (AMD EPYC, Intel Xeon).", "r²SCAN+rVV10 single point of a slab in our DFT code, 5 runs (24 to 74 atoms): 17 to 120 s each on 16 vCPUs (AMD EPYC, Intel Xeon).", "HSE06 band edges of BiOI, at listed points and over the zone, in our DFT code (6 atoms): 17 s on 16 vCPUs (Intel Xeon).", "HSE06 band edges of BiOI over the zone, without and with spin–orbit coupling, each started from r²SCAN, in our DFT code (6 atoms): 41 s on 16 vCPUs (Intel Xeon).", "HSE06 band edges of CaZrO₃, at listed points and over the zone, in our DFT code (20 atoms): 17 s on 16 vCPUs (AMD EPYC)."]}